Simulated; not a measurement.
{"formula": "Mn8N", "space_group": "P4_2/mnm", "property": "plasma frequency and Fermi velocity", "method": {"name": "r²SCAN", "program": "The DFT code and BoltzTraP2 26.3.1", "known_error": "In our tests on 28 metals, its plasma frequencies missed the measured ones by 13% in the median and were mostly too high, most of all in the magnets Fe and FeSn, at 1.7 and 2.6 times the measured."}, "notes": ["BoltzTraP2 interpolated the bands from 369 irreducible k-points. The sums over the Fermi surface are at 300 K, without spin–orbit coupling. The plasma frequency is Drude's, unscreened. All electrons are taken to have one mean free path λ, which isn't calculated. Correlations that make electrons heavier are left out.", "These are the figures of the magnetic order that is given, and can change much with that order.", "The remaining notes are on the crystal's structure and ground state.", "r²SCAN can give a metal moments that are too large, or that the real one lacks, and can choose the wrong order.", "r²SCAN's large moments on Mn made several metals' volumes over 5% too large in our tests."], "values": {"plasma_frequency_eV": 3.52, "rms_fermi_velocity_1e5_m_per_s": 3.24, "resistivity_times_mean_free_path_1e-16_ohm_m2": 14.4, "lowest_plasma_frequency_eV": 3.0, "highest_plasma_frequency_eV": 4.39, "resistivity_times_mean_free_path_along_best_axis_1e-16_ohm_m2": 10.1, "resistivity_times_mean_free_path_along_worst_axis_1e-16_ohm_m2": 18.3}, "structure": {"cell": {"a": 8.969, "c": 3.046}, "sites": [["Mn", "4f", 0.151, 0.151, 0], ["Mn", "4f", 0.3838, 0.3838, 0], ["Mn", "8i", 0.1165, 0.6266, 0], ["N", "2a", 0, 0, 0]], "relaxed_in": "r²SCAN", "starting_structure": "a guess, made by putting other elements into another crystal's structure, and relaxing or resizing it with learned potentials"}, "ground_state": {"method": "r²SCAN", "program": "dft", "energy_above_hull_meV_per_atom": 16, "magnetic_order": "antiferromagnetic"}, "notes_on_the_results": {"notes": ["The plasma frequency is 3.00 eV in the ab plane and 4.39 along c, with a root mean square of 3.52. On their own k-mesh, these sums have 0.61 states per eV and atom at the Fermi level.", "The resistivity times λ is 18.3 × 10⁻¹⁶ Ω m² in the ab plane and 10.1 along c, with a harmonic mean of 14.4."]}, "run_times": {"this_property": ["r²SCAN single point with band energies, 5 runs (18 atoms, 352 k-points, spin-polarised): from 40 s (bands at 65 k-points) to 4.5 min (bands at 320 k-points) on 16 vCPUs (Intel Xeon), summing to 12 min.", "BoltzTraP2, band interpolation and Boltzmann transport, 3 runs (18 atoms, 20 bands): from 6 s (65 irreducible k-points) to 9 s (369 irreducible k-points) on 4 vCPUs (AMD EPYC), summing to 22 s.", "Together these used 3.3 vCPU-hours."]}}